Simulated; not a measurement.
{"series": "Ions by the loss of X from CCl3X, in the gas", "what_changes": "the ligand X", "about": "These values are gathered from the members' own records, and the series may have further members that aren't given here. A pair of members is compared in the methods that have both. The methods disagree on it if two put it in opposite orders, each by more than any stated margin, and it's otherwise too close to tell if one is within that margin. Signs are counted likewise. A percentage is null where the mean size is within the margin. Agreement between methods doesn't show that they're right.", "quantities": [{"quantity": "the threshold at 0 K of dissociative attachment, with the electron on what is lost, in eV", "methods_and_checks": ["A threshold is the least energy that an electron has to bring for the parts at rest, with no barrier or resonance calculated, and a negative one means that the step gives out energy. Single points in PySCF, in a triple-zeta basis with diffuse functions (quadruple zeta for CCSD(T)), on ωB97X-D3(BJ) structures, with a shared spin–orbit shift and, unless the value is vertical, zero-point energy. A member may never have been made. Each ion has the lowest form that any start reached. Other isomers weren't searched for, and may lie lower. Thresholds of attachment aren't checked against measurements."], "members": [{"member": "e⁻ + CHCl3 → CCl3 + H⁻ (X = H)", "ωB97M-V": 3.18, "PBE0-D3(BJ)": 3.15, "r²SCAN-D4": 3.0, "B2GP-PLYP-D3(BJ)": 3.34, "CCSD(T)": 3.25}, {"member": "e⁻ + CFCl3 → CCl3 + F⁻ (X = F)", "ωB97M-V": 1.2, "PBE0-D3(BJ)": 1.1, "r²SCAN-D4": 1.06, "B2GP-PLYP-D3(BJ)": 1.02, "CCSD(T)": 1.16}, {"member": "e⁻ + CCl4 → CCl3 + Cl⁻ (X = Cl)", "ωB97M-V": -0.66, "PBE0-D3(BJ)": -0.75, "r²SCAN-D4": -0.87, "B2GP-PLYP-D3(BJ)": -0.71, "CCSD(T)": -0.62}, {"member": "e⁻ + CCl3Br → CCl3 + Br⁻ (X = Br)", "ωB97M-V": -1.04, "PBE0-D3(BJ)": -1.13, "r²SCAN-D4": -1.25, "B2GP-PLYP-D3(BJ)": -1.05, "CCSD(T)": -1.0}, {"member": "e⁻ + CCl3I → CCl3 + I⁻ (X = I)", "ωB97M-V": -1.37, "PBE0-D3(BJ)": -1.46, "r²SCAN-D4": -1.59, "B2GP-PLYP-D3(BJ)": -1.31, "CCSD(T)": -1.31}], "agreement": {"margin": 0.05, "all methods": {"on_each_member's_sign": {"agree": 5, "disagree": 0}, "on_each_pair's_order": {"agree": 10, "disagree": 0}}, "PBE0-D3(BJ) against ωB97M-V": {"on_each_member's_sign": {"agree": 5, "disagree": 0}, "on_each_pair's_order": {"agree": 10, "disagree": 0}, "mean_difference": -0.08, "mean_absolute_difference_as_percent_of_the_mean_size": 5.4, "mean_absolute_difference_in_changes_between_members_as_percent_of_their_mean_size": 1.2}, "r²SCAN-D4 against ωB97M-V": {"on_each_member's_sign": {"agree": 5, "disagree": 0}, "on_each_pair's_order": {"agree": 10, "disagree": 0}, "mean_difference": -0.192, "mean_absolute_difference_as_percent_of_the_mean_size": 12.9, "mean_absolute_difference_in_changes_between_members_as_percent_of_their_mean_size": 1.7}, "B2GP-PLYP-D3(BJ) against ωB97M-V": {"on_each_member's_sign": {"agree": 5, "disagree": 0}, "on_each_pair's_order": {"agree": 10, "disagree": 0}, "mean_difference": -0.004, "mean_absolute_difference_as_percent_of_the_mean_size": 6.2, "mean_absolute_difference_in_changes_between_members_as_percent_of_their_mean_size": 7.0}, "CCSD(T) against ωB97M-V": {"on_each_member's_sign": {"agree": 5, "disagree": 0}, "on_each_pair's_order": {"agree": 10, "disagree": 0}, "mean_difference": 0.034, "mean_absolute_difference_as_percent_of_the_mean_size": 3.4, "mean_absolute_difference_in_changes_between_members_as_percent_of_their_mean_size": 2.1}}}]}